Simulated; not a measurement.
{"formula": "Hf3Ag2", "space_group": "I4/mmm", "property": "plasma frequency and Fermi velocity", "method": {"name": "r²SCAN", "program": "The DFT code and BoltzTraP2 26.3.1", "known_error": "In our tests on 28 metals, its plasma frequencies missed the measured ones by 13% in the median and were mostly too high, most of all in the magnets Fe and FeSn, at 1.7 and 2.6 times the measured."}, "notes": ["BoltzTraP2 interpolated the bands from 525 irreducible k-points. The sums over the Fermi surface are at 300 K, without spin–orbit coupling. The plasma frequency is Drude's, unscreened. All electrons are taken to have one mean free path λ, which isn't calculated. Correlations that make electrons heavier are left out."], "values": {"plasma_frequency_eV": 3.94, "rms_fermi_velocity_1e5_m_per_s": 3.61, "resistivity_times_mean_free_path_1e-16_ohm_m2": 12.2, "lowest_plasma_frequency_eV": 2.97, "highest_plasma_frequency_eV": 4.34, "resistivity_times_mean_free_path_along_best_axis_1e-16_ohm_m2": 10.0, "resistivity_times_mean_free_path_along_worst_axis_1e-16_ohm_m2": 21.4}, "structure": {"cell": {"a": 3.378, "c": 17.45}, "sites": [["Hf", "2a", 0, 0, 0], ["Hf", "4e", 0, 0, 0.3884], ["Ag", "4e", 0, 0, 0.2059]], "relaxed_in": "r²SCAN", "starting_structure": "a guess, made by putting other elements into a known structure and scaling its cell"}, "ground_state": {"method": "r²SCAN", "program": "dft", "energy_above_hull_meV_per_atom": 74, "magnetic_order": "none"}, "notes_on_the_results": {"notes": ["The plasma frequency is 4.34 eV in the ab plane and 2.97 along c, with a root mean square of 3.94. On their own k-mesh, these sums have 0.90 states per eV and atom at the Fermi level.", "The resistivity times λ is 10.0 × 10⁻¹⁶ Ω m² in the ab plane and 21.4 along c, with a harmonic mean of 12.2."]}, "run_times": {"this_property": ["r²SCAN single point with band energies, 4 runs (5 atoms, 512 k-points): from 12 s (bands at 87 k-points) to 31 s (bands at 320 k-points) on 4 vCPUs, summing to 89 s.", "r²SCAN single point with band energies (5 atoms, 512 k-points, bands at 525 k-points): 13 s on 16 vCPUs (AMD EPYC).", "BoltzTraP2, band interpolation and Boltzmann transport, 3 runs (5 atoms, 4 bands): from 4 s (87 irreducible k-points) to 4 s (525 irreducible k-points) on 4 vCPUs (Intel Xeon), summing to 12 s.", "Together these used 10 vCPU-minutes."]}}